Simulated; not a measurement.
{"formula": "Sc4IrAg3", "space_group": "R-3m", "property": "Bader charges", "method": {"name": "r²SCAN, with Bader's analysis of the density", "program": "our DFT code", "known_error": "In our tests on over 100 crystals, our DFT code's and VASP's mean charges of an element differed by 0.01 e in the median, and by about 0.3 e at most, in perchlorates, where our DFT code's match a calculation with all the electrons."}, "notes": ["Sites are numbered by element in the order of the structure's list, and are given only where an element's atoms differ by 0.05 e or more.", "A Bader charge is not an oxidation state: in a salt it's usually smaller, and in an alloy it also counts how the atoms share the space.", "Our own script averages the atoms' charges, and gives any maximum of the density on a bond between two like atoms of a non-metal or metalloid to those atoms.", "Electrons between the atoms, as in an electride, count as an atom's unless the density has a maximum there.", "The values leave out spin–orbit coupling."], "structure": {"cell": {"a": 4.751, "c": 23.294}, "sites": [["Sc", "6c", 0, 0, 0.1183], ["Sc", "6c", 0, 0, 0.3695], ["Ir", "3a", 0, 0, 0], ["Ag", "3b", 0, 0, 0.5], ["Ag", "6c", 0, 0, 0.2462]], "relaxed_in": "r²SCAN", "starting_structure": "a guess, made by putting other elements into another crystal's structure, and relaxing or resizing it with learned potentials"}, "values": {"mean_charges_e": {"Sc": 1.57, "Ir": -2.45, "Ag": -1.28}, "charges_of_unlike_sites_e": {"Ag1": -1.34, "Ag2": -1.25}, "mean_basin_volumes_Å3": {"Sc": 11.3, "Ir": 30.6, "Ag": 25.3}}, "ground_state": {"method": "r²SCAN", "program": "our DFT code", "energy_above_hull_meV_per_atom": 6, "magnetic_order": "none"}, "run_times": {"this_property": ["Our DFT code, r²SCAN single point with Bader charges (8 atoms, 784 k-points): 16 s on 4 vCPUs (AMD EPYC)."]}}